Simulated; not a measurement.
{"material": "P4/nmm Bi₂OS₂(001) on R3m BaTiO₃(11-20)", "family": "junctions of semiconductors and insulators", "design": {"substrate": "BaTiO3 R3m", "film": "Bi2OS2", "fit": 1}, "method": "One abrupt interface between two stoichiometric slabs in vacuum, at 0 K, with the film strained to the substrate. Indices are on the axes of each space group's standard setting. Each crystal was relaxed beforehand in r²SCAN+rVV10 in VASP. The learned potential PET-MAD ranked its faces and endings, and with D3 chose the arrangement, and but for magnetic metals and some other magnets set the film's thinning and inner displacements and each slab's far face, which DFT holds as they are. r²SCAN+rVV10 in our DFT code (PAW, 480 eV, dipole correction) relaxed up to 6 Å on each side of the interface, and the same atoms of each slab alone, for up to three pairs of endings. The values are those of the pair with the highest work of separation less the cost of its two cuts, which is the potential's less what the bare slabs gain in DFT. Band edges are those of the unstrained bulk crystals in HSE06, plus any spin–orbit shift, lined up by the atoms' potentials in each slab's middle, and followed to the interface along any field there. The spin–orbit shifts of Bi₂OS₂ are HSE06's own, on that build. They're how far the whole zone's edges move, against the mean potential, when the coupling is turned on. The spin–orbit shifts of BaTiO₃ are from r²SCAN in VASP.", "check_against_measurements": {"summary": "The valence offsets were compared with published measurements on 103 pairs, whatever face was measured, and the conduction offsets on 40, many of them derived from measured gaps. They were 0.91 and 0.93 eV off (root mean square). Half of the valence offsets were within 0.38 eV, but 19 missed by over 1 eV, and the worst by 3.9 eV. Sorted afterwards, those with a face that is said to be made neutral by a partly filled plane, or with a warning of a field, did no better than predicting no change, and those with a gap of over 6 eV were about 1.2 eV off. The work and the dipole are unchecked. About a fifth of the library was added after this comparison: most of its magnets, ordered alloys and semimetals, every crystal of over 24 atoms, and those with Pr, Nd or a noble gas.", "properties": {"valence offset": {"bar": "missed, with a mean error in a change of 0.92 eV, against a bar of 0.35 and 1.76 for predicting no change", "least_change_taken_as_resolved": "0.95 eV"}, "conduction offset": {"bar": "missed, with a mean error in a change of 0.70 eV, against a bar of 0.35 and 1.42 for predicting no change", "least_change_taken_as_resolved": "0.95 eV"}}}, "warnings": ["Nothing tests how far the two crystals would react in time, or whether this interface could be grown. Other faces, endings or oxygen contents can give very different values."], "caution": "Some of these results are doubtful; see the notes after them.", "substrate": {"formula": "BaTiO3", "space_group": "R3m", "lattice_lengths_A": [5.654, 5.654, 6.944], "face": "(11-20)", "cells_in_the_ending": 1, "outer_planes_before_relaxing": "O, BaTiO at 1.4 Å, O₂ at 2.8 Å (the cut goes through a plane of O₂, and leaves it partly filled, with O)", "on_the_relaxed_bare_face": "each element's outermost atom lies at a depth of 0.0 Å for O, 1.0 Å for Ba and 1.2 Å for Ti", "hse06_gap_eV": 3.67, "r2scan_rvv10_gap_without_spin_orbit_coupling_eV": 2.6, "spin_orbit_coupling_included": true, "bare_ionisation_energy_eV": 7.01, "bare_electron_affinity_eV": 3.35}, "film": {"formula": "Bi2OS2", "space_group": "P4/nmm", "lattice_lengths_A": [3.951, 3.951, 13.92], "face": "(001)", "cells_in_the_ending": 1, "outer_planes_before_relaxing": "S, Bi at 0.4 Å, S at 2.9 Å", "on_the_relaxed_bare_face": "each element's outermost atom lies at a depth of 0.0 Å for S, 0.4 Å for Bi and 5.5 Å for O", "note": "The lattice lengths are the unstrained crystal's, and the bare levels the strained film's.", "hse06_gap_eV": 0.66, "r2scan_rvv10_gap_without_spin_orbit_coupling_eV": 1.16, "spin_orbit_coupling_included": true, "bare_ionisation_energy_eV": 5.46, "bare_electron_affinity_eV": 4.8}, "fit": "3 cells of Bi₂OS₂(001) on 2 of BaTiO₃(11-20), with [100] along [1-10-1], in 45.3 Å² and 130 atoms; the film is strained by +1.3% and −4.4% in the plane and +1.4% along its normal", "values": {"valence_offset_eV": 2.23, "conduction_offset_eV": -0.77, "work_of_separation_J_per_m2": 0.58, "shortest_distance_across_A": 2.59, "interface_dipole_eV": 0.68, "alignment": "straddling (type I), with the lower conduction edge in Bi₂OS₂ and the higher valence edge in Bi₂OS₂"}, "standard_errors": {}, "definitions": {"valence_offset_eV": "The film's valence edge less the substrate's.", "conduction_offset_eV": "The film's conduction edge less the substrate's.", "work_of_separation_J_per_m2": "The energy to part the interface into two relaxed slabs, with the film still strained.", "shortest_distance_across_A": "The shortest distance between an atom of the substrate and one of the film.", "interface_dipole_eV": "How far joining raises the film's levels against the substrate's, from where a common vacuum level puts them."}, "search": ["the learned potential PET-MAD, with D3's dispersion, relaxed 32 placings, and has a work of separation of 0.62 J/m² for this one", "BaTiO₃ ends, before relaxing and in one cell of its face, in O, BaTiO at 1.4 Å, O₂ at 2.8 Å (the cut goes through a plane of O₂, and leaves it partly filled, with O)", "Bi₂OS₂ ends, before relaxing and in one cell of its face, in S, Bi at 0.4 Å, S at 2.9 Å"], "other_endings": [], "bonding": "shortest distance across 2.59 Å (Bi–O, the film's atom first); contacts within 1.17 times their covalent radii and 0.7 Å of both atoms' shortest: S–Ba 4.4 per nm² at 3.32–3.41 Å", "structure": {"cell_A": [[4.002, 0.0, 0.0], [0.031, 11.329, 0.0], [0.0, 0.0, 60.48]], "symbols": "O Ba Ti O O O Ba Ti O O O Ba Ti O O O Ba Ti O O O Ba Ti O O O Ba Ti O O O Ba Ti O O O Ba Ti O O O Ba Ti O O O Ba Ti O O O Ba Ti O O O Ba Ti O O O Ba Ti O O O Ba Ti O O S Bi S Bi O O Bi S Bi S S Bi S Bi O O Bi S Bi S S Bi S Bi O O Bi S Bi S S Bi S Bi O O Bi S Bi S S Bi S Bi O O Bi S Bi S S Bi S Bi O O Bi S Bi S", "substrate_atoms": 70, "positions_from_the_learned_potential_A": [[1.98, 4.23, 6.83], [4.0, 5.64, 7.86], [2.0, 3.03, 8.08], [3.96, 2.67, 8.0], [1.97, 4.16, 9.49], [1.96, 1.24, 9.34], [4.01, 2.82, 10.86], [2.06, 0.08, 10.8], [3.94, 5.61, 10.81], [1.96, 1.34, 12.22], [1.97, 4.17, 12.26], [4.01, 5.66, 13.65], [2.05, 2.89, 13.65], [3.94, 2.77, 13.65], [1.97, 4.17, 15.05], [1.96, 1.34, 15.09], [4.01, 2.83, 16.48], [2.04, 0.05, 16.48], [3.95, 5.6, 16.48], [1.96, 1.34, 17.88], [1.97, 4.17, 17.91], [4.01, 5.66, 19.31], [2.05, 2.89, 19.31], [3.94, 2.77, 19.31], [1.97, 4.15, 20.69], [1.96, 1.33, 20.79], [4.01, 2.81, 22.08], [2.06, 0.05, 22.17], [3.94, 5.59, 22.16], [1.94, 1.2, 23.66], [1.97, 4.14, 23.47], [4.0, 5.56, 25.12], [2.04, 2.93, 24.8], [3.94, 2.66, 24.85], [1.96, 4.04, 26.19], [1.99, 9.9, 6.83], [4.01, 11.31, 7.86], [2.02, 8.7, 8.08], [3.98, 8.33, 8.0], [1.99, 9.82, 9.49], [1.97, 6.91, 9.34], [4.02, 8.49, 10.86], [2.07, 5.74, 10.8], [3.96, 11.28, 10.81], [1.98, 7.0, 12.22], [1.98, 9.83, 12.26], [4.03, 11.33, 13.65], [2.06, 8.55, 13.65], [3.96, 8.44, 13.65], [1.98, 9.83, 15.05], [1.98, 7.0, 15.09], [4.02, 8.49, 16.48], [2.05, 5.72, 16.48], [3.96, 11.27, 16.48], [1.98, 7.0, 17.88], [1.98, 9.83, 17.91], [4.03, 11.33, 19.31], [2.06, 8.55, 19.31], [3.96, 8.44, 19.31], [1.98, 9.82, 20.69], [1.98, 7.01, 20.79], [4.02, 8.47, 22.11], [2.07, 5.74, 22.17], [3.95, 11.25, 22.17], [1.97, 6.88, 23.65], [1.99, 9.78, 23.48], [4.01, 11.29, 25.19], [2.04, 8.65, 24.88], [3.96, 8.29, 24.98], [1.99, 9.86, 26.16], [1.98, 7.39, 53.65], [3.97, 9.28, 53.24], [3.98, 9.28, 50.74], [1.97, 7.39, 49.38], [1.97, 9.28, 48.07], [3.97, 7.39, 48.13], [3.97, 9.28, 46.82], [1.97, 7.39, 45.44], [1.97, 7.39, 42.93], [3.98, 9.28, 42.51], [1.97, 7.39, 39.57], [3.97, 9.28, 39.15], [3.97, 9.28, 36.64], [1.97, 7.39, 35.26], [1.97, 9.28, 33.95], [3.97, 7.39, 34.01], [3.97, 9.28, 32.7], [1.97, 7.37, 31.38], [1.96, 7.42, 28.91], [3.98, 9.27, 28.73], [1.97, 3.62, 53.65], [3.96, 5.5, 53.24], [3.97, 5.5, 50.74], [1.96, 3.61, 49.38], [1.96, 5.5, 48.07], [3.96, 3.61, 48.13], [3.96, 5.5, 46.82], [1.96, 3.61, 45.44], [1.96, 3.61, 42.93], [3.97, 5.5, 42.51], [1.96, 3.61, 39.57], [3.96, 5.5, 39.15], [3.96, 5.5, 36.64], [1.96, 3.61, 35.26], [1.96, 5.5, 33.95], [3.96, 3.61, 34.01], [3.96, 5.5, 32.7], [1.96, 3.6, 31.28], [1.95, 3.6, 28.69], [3.97, 5.53, 28.44], [1.99, 11.17, 53.65], [3.95, 1.73, 53.24], [3.96, 1.73, 50.74], [1.98, 11.16, 49.38], [1.95, 1.72, 48.07], [3.98, 11.16, 48.13], [3.95, 1.72, 46.82], [1.98, 11.16, 45.44], [1.98, 11.16, 42.93], [3.96, 1.72, 42.51], [1.98, 11.16, 39.57], [3.95, 1.72, 39.15], [3.95, 1.72, 36.64], [1.98, 11.16, 35.26], [1.95, 1.72, 33.95], [3.98, 11.16, 34.01], [3.95, 1.72, 32.7], [1.98, 11.2, 31.38], [1.98, 11.13, 28.88], [3.97, 1.65, 28.2]], "relaxed_positions_A": [[1.98, 4.23, 6.83], [4.0, 5.64, 7.86], [2.0, 3.03, 8.08], [3.96, 2.67, 8.0], [1.97, 4.16, 9.49], [1.96, 1.24, 9.34], [4.01, 2.82, 10.86], [2.06, 0.08, 10.8], [3.94, 5.61, 10.81], [1.96, 1.34, 12.22], [1.97, 4.17, 12.26], [4.01, 5.66, 13.65], [2.05, 2.89, 13.65], [3.94, 2.77, 13.65], [1.97, 4.17, 15.05], [1.96, 1.34, 15.09], [4.01, 2.83, 16.48], [2.04, 0.05, 16.48], [3.95, 5.6, 16.48], [1.96, 1.34, 17.88], [1.97, 4.17, 17.91], [4.01, 5.66, 19.31], [2.05, 2.89, 19.31], [3.94, 2.77, 19.31], [1.97, 4.16, 20.68], [1.96, 1.34, 20.78], [4.01, 2.81, 22.08], [2.06, 0.05, 22.16], [3.94, 5.6, 22.15], [1.95, 1.21, 23.64], [1.97, 4.15, 23.46], [4.0, 5.57, 25.13], [2.03, 2.95, 24.8], [3.94, 2.68, 24.82], [1.96, 4.07, 26.17], [1.99, 9.9, 6.83], [4.01, 11.31, 7.86], [2.02, 8.7, 8.08], [3.98, 8.33, 8.0], [1.99, 9.82, 9.49], [1.97, 6.91, 9.34], [4.02, 8.49, 10.86], [2.07, 5.74, 10.8], [3.96, 11.28, 10.81], [1.98, 7.0, 12.22], [1.98, 9.83, 12.26], [4.03, 11.33, 13.65], [2.06, 8.55, 13.65], [3.96, 8.44, 13.65], [1.98, 9.83, 15.05], [1.98, 7.0, 15.09], [4.02, 8.49, 16.48], [2.05, 5.72, 16.48], [3.96, 11.27, 16.48], [1.98, 7.0, 17.88], [1.98, 9.83, 17.91], [4.03, 11.33, 19.31], [2.06, 8.55, 19.31], [3.96, 8.44, 19.31], [1.98, 9.83, 20.69], [1.98, 7.01, 20.77], [4.02, 8.46, 22.12], [2.07, 5.74, 22.17], [3.95, 11.25, 22.16], [1.97, 6.88, 23.64], [1.99, 9.79, 23.47], [4.01, 11.3, 25.15], [2.02, 8.67, 24.89], [3.97, 8.31, 24.96], [1.99, 9.88, 26.15], [1.98, 7.38, 53.68], [3.97, 9.27, 53.27], [3.98, 9.26, 50.77], [1.97, 7.37, 49.41], [1.98, 9.26, 48.1], [3.97, 7.37, 48.16], [3.98, 9.26, 46.85], [1.97, 7.37, 45.47], [1.97, 7.37, 42.96], [3.98, 9.26, 42.54], [1.97, 7.37, 39.6], [3.97, 9.26, 39.18], [3.98, 9.26, 36.67], [1.97, 7.37, 35.28], [1.98, 9.26, 33.98], [3.97, 7.37, 34.04], [3.98, 9.26, 32.73], [1.97, 7.35, 31.39], [1.97, 7.4, 28.93], [3.98, 9.25, 28.73], [1.97, 3.6, 53.68], [3.96, 5.49, 53.27], [3.97, 5.49, 50.77], [1.96, 3.6, 49.41], [1.97, 5.48, 48.1], [3.96, 3.6, 48.16], [3.97, 5.48, 46.85], [1.96, 3.6, 45.47], [1.96, 3.6, 42.96], [3.97, 5.48, 42.54], [1.96, 3.6, 39.6], [3.96, 5.48, 39.18], [3.97, 5.48, 36.67], [1.96, 3.6, 35.28], [1.97, 5.48, 33.98], [3.96, 3.6, 34.04], [3.97, 5.48, 32.73], [1.96, 3.58, 31.28], [1.96, 3.58, 28.71], [3.97, 5.5, 28.44], [1.99, 11.15, 53.68], [3.95, 1.71, 53.27], [3.96, 1.71, 50.77], [1.98, 11.15, 49.41], [1.96, 1.71, 48.1], [3.98, 11.15, 48.16], [3.96, 1.71, 46.85], [1.98, 11.15, 45.47], [1.98, 11.15, 42.96], [3.96, 1.71, 42.54], [1.98, 11.15, 39.6], [3.95, 1.71, 39.18], [3.96, 1.71, 36.67], [1.98, 11.15, 35.28], [1.96, 1.71, 33.98], [3.98, 11.15, 34.04], [3.96, 1.71, 32.73], [1.98, 11.18, 31.38], [1.98, 11.1, 28.89], [3.96, 1.63, 28.13]], "largest_force_eV_per_A": 0.015}, "notes_on_the_results": {"warnings": ["BaTiO₃'s bare levels, and so the dipole, are those of its partly filled plane, and may be far from a real surface's. So may the line-up, where the crystals hardly bond.", "The comparison with measurements had no search of the whole zone, and took every spin–orbit shift from r²SCAN, so it doesn't test how the edges of Bi₂OS₂ are found here."]}, "run_times": ["structure search with the learned potential PET-MAD and D3 (130 atoms): 249 s on 16 vCPUs (AMD EPYC).", "r²SCAN+rVV10 potentials and edges of a bulk crystal in our DFT code, 2 runs (5 to 10 atoms): 5 to 8 s each on 16 vCPUs (AMD EPYC, Intel Xeon).", "HSE06 band edges of a bulk crystal in our DFT code, 2 runs (5 to 10 atoms): 6 to 9 s each on 16 vCPUs (AMD EPYC).", "r²SCAN+rVV10 relaxation of a slab in our DFT code, 3 runs (60 to 130 atoms): 62 to 704 s each on 16 vCPUs (Intel Xeon).", "r²SCAN+rVV10 single point of a slab in our DFT code, 3 runs (60 to 130 atoms): 58 to 228 s each on 16 vCPUs (Intel Xeon).", "HSE06 band edges of BaTiO₃, at listed points and over the zone, in our DFT code (5 atoms): 9 s on 16 vCPUs (AMD EPYC).", "HSE06 band edges of Bi₂OS₂, at listed points and over the zone, in our DFT code (10 atoms): 23 s on 16 vCPUs (Intel Xeon).", "HSE06 band edges of Bi₂OS₂ over the zone, without and with spin–orbit coupling, each started from r²SCAN, in our DFT code (10 atoms): 63 s on 16 vCPUs (Intel Xeon)."]}